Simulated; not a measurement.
{"film": "amorphous In–Ga–Zn oxide (In:Ga:Zn = 5:1:6)", "defect": "one added O", "series": "Added O atoms in amorphous In–Ga–Zn oxide (In:Ga:Zn = 5:1:6), from site to site", "method": "Plane-wave PAW DFT in our DFT code, at the one k-point (¼, ¼, ¼) and at the film's own fixed lattice. r²SCAN found the structures, with the middle of a smooth cutoff at 330 eV in the searches and then at 540 eV. HSE06, DD-PBE0 and HISS are single points at those structures, at 510 eV. DD-PBE0 has 1/ε∞ = 0.256 of exact exchange, by the film's calculated ε∞, and HISS is a double range-separated hybrid. An even number of electrons was relaxed without spin, and then tested for a lower magnetic state in r²SCAN, but in the hybrids only at a peroxide's saddles with a narrow gap. \"HSE06, relaxed\" is no single point, but has each structure converged again in HSE06. At each charge DFT relaxed starting structures about the site. Where a first round of those gave a form of the wanted sort, with an even number of electrons, a learned potential proposed more. The lowest form of that sort was taken, which needn't be the lowest in the cell. Where hops were searched, it then settled, step by step, into any lower minimum that it reaches with its charge kept, either over less than 0.2 eV or, if that minimum is no hop away, by a way no higher than its lowest hop. The film wasn't annealed about it. At −2 the added O is an oxide ion like the rest, and is taken to be the one that is left over when all O are matched to the perfect film's sites by the least movement. At 0 two O are bonded, as a peroxide. The first starts lay within about 3.5 Å of the chosen O, and were followed wherever they relaxed to. The charge −1, which has one hole within 4.2 Å of the added O, was searched from their forms. A single hole counts as trapped if two atoms have at least 0.45 of its spin in r²SCAN, by Hirshfeld's moments. r²SCAN tends to spread a hole, and to distort the film too little about it. It may find none where a hybrid would, and the hybrids' single points may bind one too weakly. That, or a missed form, would make the correlation energy U too low. So a hole was also relaxed in HSE06 directly, with the metals pushed back from one O near the defect, and the spin set there. It began from r²SCAN's lowest minimum, or from the form with no hole, and r²SCAN's starts may include its result. In \"HSE06, relaxed\", levels and comparisons between sites take the lower of the two forms, unless that hole went over 4.2 Å away. Where it's over 0.1 eV the lower, those comparisons leave out the other methods' values that involve this charge, as a film's means always do. They leave out those values in every method where HSE06's hole didn't stay at the defect, and r²SCAN's lies over 0.2 eV above one that spread or went elsewhere. A hop moves the defect by over 1.5 Å, or changes which anions are bonded to each other. It keeps its charge all the way, and in r²SCAN has a barrier back of at least 0.15 eV. Ways on which the charge leaves for a band weren't aimed at, and don't count. An oxide ion often moves by pushing on the next, so any O within 3 Å of it may make that move. But where the spare's own place moves no more than 1.5 Å, it's called a rearrangement, and isn't ranked among the ion's hops. A peroxide's paths were searched without spin, so a lower one on which its two holes part would be missed. A hop's barrier is r²SCAN's highest saddle over the start, with no zero-point energy or correction for images. Where it has several, those within 0.1 eV of that one were tested too, and some lower ones, as where its prefactor is large. So was every saddle at which a peroxide's bond is over 1.6 Å long, or shared with a third O, as the hybrids raise those. Its rate adds the waiting time over any of them that lengthens the wait by a quarter or more in some method. An untested one may still be the slowest. A rate is along that one way, and counts no time in any minimum but the start. A hop's end may fall further. A single hop may be undone, so these aren't the activation energies of diffusion. Climbing-image nudged elastic bands (NEBs) ran towards the likeliest neighbouring minima. A saddle was sought at each hump, and any that converged was relaxed down both sides, until saddles, or NEBs with no hump, joined the two ends, or a few rounds had run. The lowest hops found are given, with each sort of end in turn. Rates are from harmonic transition-state theory with quantum modes and no thermal expansion, times Skodje and Truhlar's tunnelling factor for a parabolic barrier. A prefactor is one saddle's rate divided by exp(−barrier/kT), so it includes the zero-point energy, which the barrier leaves out. Every method's rate has r²SCAN's prefactor, in which any other mode within 15 cm⁻¹ of zero counts as 15. The modes are the whole cell's, at the lower cutoff. Structures and charges are r²SCAN's. A way that was still unjoined after a few rounds of NEBs was dropped, unless those put it under every joined hop, in which case more were run. In, Ga and Zn count as bonded to O, F or N within 2.65, 2.35 and 2.5 Å, and to Cl within 0.35 more. Two anions are bonded within 2.1 Å, or 2.3 with Cl. A metal's count of O leaves out an added O₂. Its bond to O is broken or made if it passes that length by 0.15 Å on both sides.", "film's_making": "The film is modelled by 7 cubic, periodic and stoichiometric cells of 162 atoms, with no surface and no hydrogen of their own. A learned potential cooled each from a melt, at 10 K/ps from 1,900 to 700 K, at no pressure. 1 more of this film's cells was dropped for beginning to crystallise. r²SCAN relaxed the cells to zero pressure, though a cube keeps a shear stress of about 1 GPa, and aged them: it put a vacancy (neutral, and +2) or a proton at each O, or a hydride beside each metal atom, relaxed, undid that and relaxed again, and kept any form that was over 0.04 eV lower with no O–O or metal–metal bond. A wider search can still find lower ones. A sputtered or ALD film isn't made so, and its structure may differ.", "known_errors": "At 14 sites of seven such defects in two compositions, r²SCAN's search was repeated with about twice the starts and paths. Two, of F and Cl in an O's place, found lower starts and hadn't ended. Of the others' 14 lowest barriers, eight stayed within 0.05 eV, and six fell, by 3 to 23%, so a lower hop is often missed. Converged again in cells four times as large, in r²SCAN at the lower cutoff, 13 barriers moved by 0.06 eV (root mean square; 4% of their mean), and one of them by about 20%. Another, which moves 26 atoms, didn't converge there. At the same structures, 94 r²SCAN barriers, none of them O₂'s, differed in VASP by 0.05 eV (root mean square; 4% of their mean), and the oxide ion's by 9%. Against the RPA at the same structures, 131 barriers of F, Cl, N₂ and the oxide ion differed by 8% in r²SCAN, 4% in HSE06, 5% in DD-PBE0 and 14% in HISS (root mean squares, over their mean of 1.3 eV). But 31 of a peroxide were on average 5% under the RPA's in r²SCAN, and 28% over it in HSE06, 33% in DD-PBE0 and 55% in HISS. These defects' prefactors weren't tested, and nor was the harmonic approximation.", "lab_check": "We know of no measured barrier or rate that is surely this defect's, so these values are unchecked.", "cell": {"atoms": "In30 Ga6 Zn36 O90", "side_Å": 12.66, "film's_density_g/cm³": 6.14}, "site": "cell 1, site 137, an O that was chosen at random, apart from its cell's others", "charges": [{"charge": "−2", "start": {"it_is": "an oxide ion", "its_anions": [{"atom": "O", "its_metals_(and_how_many_O_each_has)": "Ga at 2.02 Å (5 O), In at 2.16 Å (5 O), In at 2.25 Å (6 O), In at 2.26 Å (6 O)", "Bader_charge_e": -1.31}]}, "other_charges'_lowest_forms,_with_electrons_at_the_conduction_edge": {"0": {"away_Å": 7.8, "over_this_start,_with_that_move_but_no_barrier_eV": {"r²SCAN": 0.56, "HSE06": 0.82, "DD-PBE0": 1.46, "HISS": 1.6}}, "−1": {"away_Å": 0.6, "over_this_start,_with_that_move_but_no_barrier_eV": {"r²SCAN": 0.45, "HSE06": 1.05, "DD-PBE0": 1.4, "HISS": 1.76}}}, "search": "22 relaxations at neighbouring places, 22 NEBs and 19 saddles, some of which may be the same", "hops": [{"hop": "the spare oxide ion moves on", "the_spare's_place_moves,_whichever_O_takes_it,_by_Å": 4.97, "saddles_on_the_way": 4, "film's_change": {"furthest_move": "O by 2.01 Å", "move_over_0.5_Å": "11 O, 5 Zn and 4 In", "bonds_broken": "8 In–O, 1 Ga–O and 7 Zn–O", "bonds_made": "9 In–O, 1 Ga–O and 8 Zn–O"}, "saddle": {"its_unstable_mode_moves_most": "O", "moving_O's_metals": "Zn at 1.98 Å (4 O), In at 2.08 Å (5 O), In at 2.29 Å (5 O)", "atoms_within_3.5_Å_of_the_moving_O_xyz": "O 0.00 0.00 0.00; Zn -0.41 1.65 1.01; In 0.13 -1.69 1.22; In 0.20 -1.11 -1.99; Zn -2.42 -0.13 -0.73; O -2.11 1.72 -0.04; O -0.37 -2.61 -0.70; O -1.28 0.22 -2.65; Zn -1.28 2.14 -1.76; O 0.70 -0.50 2.97; O 2.26 -1.22 -2.15; Zn 2.29 0.52 2.44; O 0.54 2.74 -1.93; O 0.93 3.14 1.11; O 3.26 0.86 0.79", "imaginary_wavenumber_cm⁻¹": 76}, "end": {"it_is": "an oxide ion", "its_anions": [{"atom": "O", "its_metals_(and_how_many_O_each_has)": "Zn at 1.96 Å (4 O), Zn at 2.06 Å (4 O), In at 2.11 Å (5 O), In at 2.41 Å (5 O)", "Bader_charge_e": -1.27}]}, "end_over_the_start_eV": {"r²SCAN": 0.02, "HSE06": -0.01, "DD-PBE0": -0.02, "HISS": -0.04}, "barrier_eV": {"r²SCAN": 0.42, "HSE06": 0.42, "DD-PBE0": 0.42, "HISS": 0.5}, "barrier's_range_across_methods": {"eV": 0.09, "percent_of_their_mean": 20}, "zero-point_change_eV": 0.0, "rates": {"100 °C": {"prefactor_THz": 0.21, "log10_of_the_rate_per_second": {"r²SCAN": 5.6, "HSE06": 5.7, "DD-PBE0": 5.7, "HISS": 4.5}, "range_in_decades": 1.2}, "250 °C": {"prefactor_THz": 0.2, "log10_of_the_rate_per_second": {"r²SCAN": 7.2, "HSE06": 7.3, "DD-PBE0": 7.3, "HISS": 6.4}, "range_in_decades": 0.9}, "400 °C": {"prefactor_THz": 0.2, "log10_of_the_rate_per_second": {"r²SCAN": 8.1, "HSE06": 8.2, "DD-PBE0": 8.2, "HISS": 7.5}, "range_in_decades": 0.7}}, "notes": ["Much of the cell rearranges on the way, so its barrier and prefactor may depend strongly on the cell's size."]}, {"hop": "the spare oxide ion moves on", "the_spare's_place_moves,_whichever_O_takes_it,_by_Å": 2.36, "saddles_on_the_way": 3, "film's_change": {"furthest_move": "O by 2.36 Å", "move_over_0.5_Å": "6 O, 3 In and 1 Zn", "bonds_broken": "6 In–O, 1 Ga–O and 1 Zn–O", "bonds_made": "4 In–O and 4 Zn–O"}, "saddle": {"its_unstable_mode_moves_most": "O", "moving_O's_metals": "Zn at 1.92 Å (4 O), Zn at 1.98 Å (4 O), Zn at 2.04 Å (5 O)", "atoms_within_3.5_Å_of_the_moving_O_xyz": "O 0.00 0.00 0.00; Zn -0.79 -0.07 -1.76; Zn -0.11 0.39 1.94; Zn 1.99 -0.43 0.07; O 1.92 0.48 1.78; In -0.36 -2.66 -0.07; O -1.76 -1.69 -1.44; O 1.52 -2.27 0.81; O -2.96 -0.60 1.09; O 2.81 0.61 -1.44; In -0.17 2.97 -1.25; O -1.45 1.67 -2.39; O 0.57 0.02 -3.28", "imaginary_wavenumber_cm⁻¹": 105}, "end": {"it_is": "an oxide ion", "its_anions": [{"atom": "O", "its_metals_(and_how_many_O_each_has)": "In at 2.00 Å (5 O), Zn at 2.02 Å (5 O), In at 2.21 Å (5 O), Zn at 2.21 Å (5 O)", "Bader_charge_e": -1.27}]}, "end_over_the_start_eV": {"r²SCAN": 0.47, "HSE06": 0.36, "DD-PBE0": 0.36, "HISS": 0.29}, "barrier_eV": {"r²SCAN": 0.91, "HSE06": 0.85, "DD-PBE0": 0.85, "HISS": 0.85}, "barrier's_range_across_methods": {"eV": 0.06, "percent_of_their_mean": 7}, "zero-point_change_eV": 0.05, "rates": {"100 °C": {"prefactor_THz": 0.096, "log10_of_the_rate_per_second": {"HSE06": -0.5, "DD-PBE0": -0.5, "HISS": -0.5}, "range_in_decades": 0.0}, "250 °C": {"prefactor_THz": 0.12, "log10_of_the_rate_per_second": {"HSE06": 2.9, "DD-PBE0": 2.9, "HISS": 2.9}, "range_in_decades": 0.0}, "400 °C": {"prefactor_THz": 0.13, "log10_of_the_rate_per_second": {"HSE06": 4.8, "DD-PBE0": 4.7, "HISS": 4.7}, "range_in_decades": 0.0}}, "notes": ["At the saddle, in r²SCAN, the highest filled level lies over the conduction edge or within 0.3 eV of it, so in a larger cell the band may take its electrons."]}], "barriers_of_the_other_hops_that_were_found,_in_r²SCAN_at_the_lower_cutoff_eV": [0.93, 1.03, 1.21, 2.56], "notes": ["At the start, relaxing in HSE06 led to another structure, with a move of 0.6 Å, so that has no value."]}, {"charge": "0", "start": {"it_is": "a peroxide ion", "bonds": ["O–O at 1.493 Å"], "its_anions": [{"atom": "O", "its_metals_(and_how_many_O_each_has)": "Zn at 2.15 Å (5 O), In at 2.26 Å (6 O), Zn at 2.45 Å (5 O)", "Bader_charge_e": -0.72}, {"atom": "O", "its_metals_(and_how_many_O_each_has)": "Zn at 2.01 Å (5 O), In at 2.23 Å (6 O), Ga at 2.32 Å (5 O)", "Bader_charge_e": -0.74}]}, "other_charges'_lowest_forms,_with_electrons_at_the_conduction_edge": {"−1": {"away_Å": 7.4, "over_this_start,_with_that_move_but_no_barrier_eV": {"r²SCAN": -0.11, "HSE06": 0.23, "DD-PBE0": -0.06, "HISS": 0.16, "HSE06, relaxed": 0.13}}, "−2": {"away_Å": 7.8, "over_this_start,_with_that_move_but_no_barrier_eV": {"r²SCAN": -0.56, "HSE06": -0.82, "DD-PBE0": -1.46, "HISS": -1.6}}}, "search": "36 relaxations at neighbouring places, 23 NEBs and 25 saddles, some of which may be the same", "hops": [{"hop": "the O–O bond passes to another pair of O", "saddles_on_the_way": 1, "film's_change": {"furthest_move": "O by 2.30 Å", "move_over_0.5_Å": "3 O, 2 Zn and 1 Ga", "bonds_broken": "1 In–O and 3 Zn–O", "bonds_made": "1 In–O and 3 Zn–O"}, "saddle": {"its_unstable_mode_moves_most": "O", "bonds": ["O–O at 1.772 Å"], "its_anions": [{"atom": "O", "its_metals_(and_how_many_O_each_has)": "Ga at 1.91 Å (5 O), Zn at 2.18 Å (6 O), In at 2.29 Å (6 O)", "Bader_charge_e": -0.91}, {"atom": "O", "its_metals_(and_how_many_O_each_has)": "Ga at 2.11 Å (5 O), Zn at 2.14 Å (5 O), In at 2.19 Å (6 O), Zn at 2.34 Å (6 O)", "Bader_charge_e": -0.74}], "moving_O's_metals": "Ga at 2.11 Å (5 O), Zn at 2.14 Å (5 O), In at 2.19 Å (6 O), Zn at 2.34 Å (6 O)", "atoms_within_3.5_Å_of_the_moving_O_xyz": "O 0.00 0.00 0.00; O -0.60 1.65 -0.24; Ga -1.97 0.56 0.53; Zn 1.64 -0.80 1.11; In -0.30 -0.84 -1.99; O 0.22 -2.10 0.67; Zn 1.51 1.62 -0.78; O -2.29 -0.51 -1.10; O 2.20 1.14 1.13; O -1.78 -0.30 2.15; O 1.10 0.76 -2.47; O 1.56 -1.97 -1.95; Zn -1.48 -2.23 1.82", "imaginary_wavenumber_cm⁻¹": 222}, "end": {"it_is": "a peroxide ion", "bonds": ["O–O at 1.488 Å"], "its_anions": [{"atom": "O", "its_metals_(and_how_many_O_each_has)": "Ga at 1.84 Å (4 O), In at 2.23 Å (7 O)", "Bader_charge_e": -0.71}, {"atom": "O", "its_metals_(and_how_many_O_each_has)": "Zn at 1.99 Å (5 O), In at 2.23 Å (7 O), In at 2.61 Å (7 O)", "Bader_charge_e": -0.71}]}, "end_over_the_start_eV": {"r²SCAN": 0.75, "HSE06": 0.75, "DD-PBE0": 0.75, "HISS": 0.76, "HSE06, relaxed": 0.72}, "barrier_eV": {"r²SCAN": 1.34, "HSE06": 1.72, "DD-PBE0": 1.75, "HISS": 2.07, "HSE06, relaxed": 1.73}, "barrier's_range_across_methods": {"eV": 0.73, "percent_of_their_mean": 42}, "zero-point_change_eV": -0.06, "rates": {"100 °C": {"prefactor_THz": 46.0, "log10_of_the_rate_per_second": {"r²SCAN": -4.4, "HSE06": -9.6, "DD-PBE0": -10.0, "HISS": -14.3, "HSE06, relaxed": -9.7}, "range_in_decades": 9.8}, "250 °C": {"prefactor_THz": 36.0, "log10_of_the_rate_per_second": {"r²SCAN": 0.6, "HSE06": -3.0, "DD-PBE0": -3.3, "HISS": -6.4, "HSE06, relaxed": -3.1}, "range_in_decades": 7.0}, "400 °C": {"prefactor_THz": 32.0, "log10_of_the_rate_per_second": {"r²SCAN": 3.5, "HSE06": 0.6, "DD-PBE0": 0.4, "HISS": -2.0, "HSE06, relaxed": 0.6}, "range_in_decades": 5.4}}}], "barriers_of_the_other_hops_that_were_found,_in_r²SCAN_at_the_lower_cutoff_eV": [1.55, 1.88, 1.89, 2.16, 2.3], "notes": ["In r²SCAN, HSE06, DD-PBE0, HISS and relaxed HSE06, another charge's lowest form lies under the top of every hop that was found, so it may sooner change its charge in a film that has free electrons. Doing so in place may take more."]}], "note_on_the_runs": "A run of rough relaxations has up to four, with the time of all and the steps of the longest.", "run_times": ["rough r²SCAN relaxations of a search, in our DFT code, 15 runs (163 atoms): 314 to 1,449 s each on 4 vCPUs (AMD EPYC, Intel Xeon).", "rough r²SCAN bands, with their saddles and descents, in our DFT code, 45 runs (163 atoms): 256 to 6,323 s each on 4 vCPUs (AMD EPYC, Intel Xeon).", "r²SCAN saddle search and single point, in our DFT code, 3 runs (163 atoms): 234 to 359 s each on 8 vCPUs (AMD EPYC).", "single points in HSE06, DD-PBE0, HISS, with the search for lower states, in our DFT code, 6 runs (163 atoms): 39 to 47 s each on one H100.", "HSE06 saddle search and single point, in our DFT code, 3 runs (163 atoms): 30 to 37 s each on one H100.", "r²SCAN relaxation and single point, in our DFT code, 3 runs (163 atoms): 196 to 403 s each on 8 vCPUs (AMD EPYC, Intel Xeon).", "HSE06 relaxation and single point, in our DFT code, 3 runs (163 atoms): 22 to 28 s each on one H100.", "the whole cell's rough r²SCAN force constants, by finite differences, in our DFT code, 5 runs (163 atoms): 179 to 266 s each on one H100."]}